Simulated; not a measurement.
{"formula": "Ra2LuTaO6", "space_group": "Fm-3m", "property": "orbital make-up of the electronic states", "method": {"name": "r²SCAN, with Löwdin's projections of the states", "program": "our DFT code", "known_error": "In our tests on 61 crystals, our DFT code and VASP agreed within 0.05 eV on a centre and 1 point on a share nine times in ten, but another choice of orbitals often changes a share by 10 to 60% of itself, and typically moves a centre by 0.1 eV, or by 0.3 for an early metal's d and 0.7 for a metal's p."}, "notes": ["Our DFT code projects the states on free atoms' orbitals, made orthogonal by Löwdin's method, and our own script averages over energy, so counts and shares are approximate.", "A shell's centre is the mean energy of the middle 80% of its filled states, over all its element's atoms, and its marks are the means around their 10% and 90% points. Its count includes its share of the bonds, so a formally empty shell has one too.", "What a shell has below the lowest energy that is counted, as in the 2s bands of N, O and F, is left out, so its count can be short.", "Energies are from the valence-band top, and states are counted down to −12 eV. A shell may have gaps between its marks, so its centre is a mean and needn't be a level. Weight in a distant band can pull a mark far out, and the centre too.", "The shares of the highest filled and the lowest empty state are means over any states that are degenerate with them. Those within 0.3 eV can differ, since a flatter band nearby can outweigh that state.", "The rest of the states lies in shells that aren't named, such as most elements' outer s, or in no orbital, as between the atoms. Most metals' empty p shells aren't projected on, so their neighbours' counts and shares take in part of that weight.", "The empty d shell of Ra is projected on for the shares, and not for the counts.", "The d shells of Ra and Lu are wide enough to take in part of the neighbours' states, so their weight in the filled states can be too high.", "r²SCAN puts Lu's filled 4f levels too high, so their centre is too shallow, and their share of the highest filled states can be too high.", "These states are calculated without spin–orbit coupling, which would split Lu 4f and Ta 5d.", "The remaining notes are on the crystal's structure and ground state.", "Nearly all the compounds of Ra from which the hull is built are copies of like elements' compounds, so a missing competing phase is likelier than usual.", "In a wide-gap oxide of Ti, V, Nb, Ta, Mo or W, the gap in r²SCAN is typically 0 to 15% below the measured edge of absorption, by our tests.", "With spin–orbit coupling a gap in r²SCAN is usually too narrow, so it needn't be nearer the real one than the gap without."], "structure": {"cell": {"a": 8.469}, "sites": [["Ra", "8c", 0.25, 0.25, 0.25], ["Lu", "4a", 0, 0, 0], ["Ta", "4b", 0.5, 0.5, 0.5], ["O", "24e", 0.263, 0, 0]], "relaxed_in": "r²SCAN", "starting_structure": "a guess, made by putting other elements into another crystal's structure, with its cell estimated from like compounds, by learned potentials and a fit to DFT's volumes"}, "values": {"filled_shells": {"Lu 5d": {"electrons_per_atom": 1.3, "centre_eV": -2.53, "lower_mark_eV": -6.8, "upper_mark_eV": -1.0}, "Lu 4f": {"electrons_per_atom": 14.0, "centre_eV": -1.62, "lower_mark_eV": -2.0, "upper_mark_eV": -1.0}, "Ta 5d": {"electrons_per_atom": 2.4, "centre_eV": -3.15, "lower_mark_eV": -4.8, "upper_mark_eV": -2.2}, "O 2p": {"electrons_per_atom": 5.1, "centre_eV": -1.73, "lower_mark_eV": -3.7, "upper_mark_eV": -0.3}}, "shares_within_0.3_eV_of_the_valence_band_top_percent": {"O 2p": 90, "Lu 4f": 6, "Ra 6d": 1, "the rest": 2}, "shares_within_0.3_eV_of_the_conduction_band_bottom_percent": {"Ta 5d": 59, "Lu 5d": 24, "O 2p": 7, "Ra 6d": 7, "the rest": 2}, "shares_of_the_highest_filled_state_percent": {"O 2p": 86, "Lu 4f": 11, "the rest": 3}, "shares_of_the_lowest_empty_state_percent": {"Ta 5d": 61, "Lu 5d": 27, "Ra 6d": 7, "O 2p": 4, "the rest": 2}}, "ground_state": {"method": "r²SCAN", "program": "our DFT code", "energy_above_hull_meV_per_atom": 0, "magnetic_order": "none"}, "run_times": {"this_property": ["Our DFT code, r²SCAN single point with density of states, 2 runs (10 atoms, 5×5×5 k-mesh, 12×12×12 k-mesh for the density of states): 8 to 15 s each on 16 vCPUs.", "Of these, the runs added for the analysis of the shells (methods run: r²SCAN) used 2.1 vCPU-minutes.", "Of these, the runs added for the analysis of the band edges (methods run: r²SCAN) used 4.0 vCPU-minutes.", "A calculation may also rest on runs that weren't added for it."]}}